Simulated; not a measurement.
{"material": "F-43m GaN(111)A on Pbam Ca₂SnO₄(010)", "family": "junctions of semiconductors and insulators", "design": {"substrate": "Ca2SnO4", "film": "GaN F-43m", "fit": 1}, "method": "One abrupt interface between two stoichiometric slabs in vacuum, at 0 K, with the film strained to the substrate. Indices are on the axes of each space group's standard setting. Each crystal was relaxed beforehand in r²SCAN+rVV10 in VASP. The learned potential PET-MAD ranked its faces and endings, and with D3 chose the arrangement, and but for magnetic metals and some other magnets set the film's thinning and inner displacements and each slab's far face, which DFT holds as they are. r²SCAN+rVV10 in our DFT code (PAW, 480 eV, dipole correction) relaxed up to 6 Å on each side of the interface, and the same atoms of each slab alone, for up to three pairs of endings. The values are those of the pair with the highest work of separation less the cost of its two cuts, which is the potential's less what the bare slabs gain in DFT. Band edges are those of the unstrained bulk crystals in HSE06, plus any spin–orbit shift from r²SCAN in VASP, lined up by the atoms' potentials in each slab's middle, and followed to the interface along any field there.", "check_against_measurements": {"summary": "The valence offsets were compared with published measurements on 103 pairs, whatever face was measured, and the conduction offsets on 40, many of them derived from measured gaps. They were 0.91 and 0.93 eV off (root mean square). Half of the valence offsets were within 0.38 eV, but 19 missed by over 1 eV, and the worst by 3.9 eV. Sorted afterwards, those with a face that is said to be made neutral by a partly filled plane, or with a warning of a field, did no better than predicting no change, and those with a gap of over 6 eV were about 1.2 eV off. The work and the dipole are unchecked. About a fifth of the library was added after this comparison: most of its magnets, ordered alloys and semimetals, every crystal of over 24 atoms, and those with Pr, Nd or a noble gas.", "properties": {"valence offset": {"bar": "missed, with a mean error in a change of 0.92 eV, against a bar of 0.35 and 1.76 for predicting no change", "least_change_taken_as_resolved": "0.95 eV"}, "conduction offset": {"bar": "missed, with a mean error in a change of 0.70 eV, against a bar of 0.35 and 1.42 for predicting no change", "least_change_taken_as_resolved": "0.95 eV"}}}, "known_limit": "Our DFT code often warns that a k-mesh, which is shifted off Γ, lacks the crystal's symmetry. For 107 bulk crystals with that warning, the HSE06 gaps were within 0.1 eV of VASP's. Its effect on the slabs is untested.", "warnings": ["Nothing tests how far the two crystals would react in time, or whether this interface could be grown. Other faces, endings or oxygen contents can give very different values."], "caution": "Some of these results are doubtful; see the notes after them.", "substrate": {"formula": "Ca2SnO4", "space_group": "Pbam", "lattice_lengths_A": [5.748, 9.68, 3.268], "face": "(010)", "cells_in_the_ending": 1, "outer_planes_before_relaxing": "CaO, CaO at 1.3 Å, O at 2.6 Å", "on_the_relaxed_bare_face": "each element's outermost atom lies at a depth of 0.0 Å for O, 0.0 Å for Ca and 2.9 Å for Sn", "hse06_gap_eV": 4.47, "r2scan_rvv10_gap_without_spin_orbit_coupling_eV": 3.46, "spin_orbit_coupling_included": true, "bare_ionisation_energy_eV": 6.03, "bare_electron_affinity_eV": 1.55}, "film": {"formula": "GaN", "space_group": "F-43m", "lattice_lengths_A": [4.497, 4.497, 4.497], "face": "(111)A", "cells_in_the_ending": 4, "outer_planes_before_relaxing": "Ga₃, N₄ at 0.6 Å, Ga₄ at 2.6 Å", "on_the_relaxed_bare_face": "each element's outermost atom lies at a depth of 0.0 Å for Ga and 0.2 Å for N", "note": "The lattice lengths are the unstrained crystal's, and the bare levels the strained film's.", "hse06_gap_eV": 3.0, "r2scan_rvv10_gap_without_spin_orbit_coupling_eV": 2.14, "spin_orbit_coupling_included": true, "bare_ionisation_energy_eV": 5.7, "bare_electron_affinity_eV": 2.7}, "fit": "4 cells of GaN(111)A on 2 of Ca₂SnO₄(010), with [1-10] along [001], in 37.6 Å² and 128 atoms; the film is strained by +4.4% and +2.8% in the plane and −1.4% along its normal", "values": {"valence_offset_eV": 1.13, "conduction_offset_eV": -0.34, "work_of_separation_J_per_m2": 2.49, "shortest_distance_across_A": 1.86, "interface_dipole_eV": 0.81, "alignment": "straddling (type I), with the lower conduction edge in GaN and the higher valence edge in GaN"}, "standard_errors": {}, "definitions": {"valence_offset_eV": "The film's valence edge less the substrate's.", "conduction_offset_eV": "The film's conduction edge less the substrate's.", "work_of_separation_J_per_m2": "The energy to part the interface into two relaxed slabs, with the film still strained.", "shortest_distance_across_A": "The shortest distance between an atom of the substrate and one of the film.", "interface_dipole_eV": "How far joining raises the film's levels against the substrate's, from where a common vacuum level puts them."}, "search": ["the learned potential PET-MAD, with D3's dispersion, relaxed 96 placings of 6 pairs of endings, and has a work of separation of 2.57 J/m² for this one", "Ca₂SnO₄ ends, before relaxing and in one cell of its face, in CaO, CaO at 1.3 Å, O at 2.6 Å", "GaN(111)A is made neutral by a partly filled outer plane, and ends, before relaxing and in 4 cells of its face, in Ga₃, N₄ at 0.6 Å, Ga₄ at 2.6 Å"], "other_endings": ["in the same DFT with Ca₂SnO₄ ending in CaO, O at 1.4 Å, Sn at 1.9 Å, O at 2.3 Å, which ranks 0.08 J/m² behind: valence offset +0.53 eV, conduction offset −0.94 eV, dipole +0.23 eV and work of separation 2.41 J/m², with a bare ionisation energy of 6.00 eV for Ca₂SnO₄ and Ga–O nearest across (its joined cell's furthest atom, of Ca, moved 1.63 Å; less sure, for a field in a slab, next to no gap in the joined cell, states deep in a bare slab's gap, a rearranged joined cell and the start of a reaction or of mixing)", "in the same DFT with Ca₂SnO₄ ending in O, Sn at 0.5 Å, O at 1.0 Å, CaO at 2.3 Å and GaN ending in N, Ga₄ at 1.9 Å, N₄ at 2.6 Å, which ranks 0.22 J/m² behind: valence offset +0.19 eV, conduction offset −1.28 eV, dipole −0.27 eV and work of separation 1.94 J/m², with a bare ionisation energy of 7.91 eV for Ca₂SnO₄, a bare ionisation energy of 7.45 eV for GaN and Ga–O nearest across (its joined cell's furthest atom, of O, moved 1.00 Å; less sure, for a field in a slab, next to no gap in the joined cell, states deep in a bare slab's gap and a rearranged bare slab)"], "bonding": "shortest distance across 1.86 Å (Ga–O, the film's atom first); contacts within 1.17 times their covalent radii and 0.7 Å of both atoms' shortest: Ga–O 5.3 per nm² at 1.86 Å, N–Ca 8.0 per nm² at 2.37–2.54 Å, Ga–Ca 2.7 per nm² at 2.82 Å", "structure": {"cell_A": [[-6.536, 0.0, 0.0], [-3.268, -5.748, 0.0], [0.0, 0.0, 56.0]], "symbols": "O Sn O Ca O O Ca O Sn O Ca O O Ca O Sn O Ca O O Ca O Sn O Ca O O Ca O Sn O Ca O O Ca O Sn O Ca O O Ca O Sn O Ca O O Ca O Sn O Ca O O Ca Ga N N N N Ga Ga Ga Ga N N N N Ga Ga Ga Ga N N N N Ga Ga Ga Ga N N N N Ga Ga Ga Ga N N N N Ga Ga Ga Ga N N N N Ga Ga Ga Ga N N N N Ga Ga Ga Ga N N N N Ga Ga Ga Ga N N N N Ga Ga Ga", "substrate_atoms": 56, "positions_from_the_learned_potential_A": [[-6.54, -4.66, 6.64], [-1.63, -0.04, 7.25], [-6.54, -1.33, 7.62], [-6.54, -3.28, 8.82], [-4.9, -4.95, 9.08], [-4.9, -2.09, 10.09], [-6.54, -0.41, 10.27], [-6.54, -4.18, 11.52], [-4.9, -2.87, 11.96], [-6.54, -1.57, 12.44], [-6.54, -5.35, 13.72], [-4.9, -3.66, 13.83], [-4.9, -0.79, 14.93], [-6.54, -2.47, 15.04], [-6.54, -4.44, 16.33], [-1.63, 0.0, 16.8], [-6.54, -1.31, 17.28], [-6.54, -3.28, 18.56], [-4.9, -4.96, 18.67], [-4.92, -2.1, 19.76], [-6.54, -0.41, 19.85], [-6.54, -4.14, 21.19], [-4.88, -2.85, 21.64], [-6.54, -1.51, 22.09], [-6.54, -5.44, 23.4], [-4.9, -3.59, 23.56], [-4.95, -0.57, 24.6], [-6.54, -2.17, 24.31], [-3.27, -4.66, 6.64], [-4.9, -0.04, 7.25], [-3.27, -1.33, 7.62], [-3.27, -3.28, 8.82], [-8.17, -4.95, 9.08], [-1.64, -2.09, 10.09], [-3.27, -0.41, 10.27], [-3.27, -4.18, 11.52], [-8.17, -2.87, 11.96], [-3.27, -1.57, 12.44], [-3.27, -5.35, 13.72], [-8.17, -3.66, 13.83], [-1.63, -0.79, 14.93], [-3.27, -2.47, 15.04], [-3.27, -4.44, 16.33], [-4.9, 0.0, 16.8], [-3.27, -1.31, 17.28], [-3.27, -3.28, 18.56], [-8.17, -4.96, 18.67], [-1.62, -2.1, 19.76], [-3.27, -0.4, 19.87], [-3.27, -4.16, 21.15], [-1.65, -2.85, 21.64], [-3.27, -1.52, 21.99], [-3.27, -5.2, 23.28], [-8.18, -3.59, 23.55], [-1.59, -0.57, 24.6], [-3.27, -2.93, 25.54], [-6.55, -3.04, 49.36], [-6.54, -3.07, 47.44], [-3.28, -3.07, 47.29], [-4.91, -0.2, 47.29], [-1.65, -0.2, 47.29], [-6.54, -1.11, 46.88], [-3.28, -1.16, 46.94], [-8.22, -4.06, 46.89], [-4.87, -4.06, 46.89], [-6.54, -1.19, 44.88], [-3.28, -1.18, 44.88], [-8.17, -4.05, 44.88], [-4.92, -4.05, 44.88], [-3.28, -5.02, 44.32], [-6.54, -5.03, 44.32], [-1.65, -2.14, 44.32], [-4.9, -2.14, 44.32], [-3.27, -5.03, 42.35], [-6.54, -5.03, 42.35], [-1.64, -2.16, 42.35], [-4.91, -2.16, 42.35], [-3.27, -3.12, 41.74], [-6.54, -3.12, 41.74], [-1.64, -0.25, 41.74], [-4.91, -0.25, 41.74], [-3.27, -3.12, 39.79], [-6.54, -3.12, 39.79], [-1.64, -0.24, 39.79], [-4.91, -0.24, 39.79], [-3.27, -1.21, 39.18], [-6.54, -1.21, 39.18], [-4.91, -4.08, 39.18], [-8.18, -4.08, 39.18], [-3.27, -1.2, 37.23], [-6.54, -1.2, 37.23], [-4.91, -4.08, 37.23], [-8.18, -4.08, 37.23], [-6.54, -5.04, 36.62], [-3.27, -5.04, 36.62], [-4.91, -2.17, 36.62], [-1.64, -2.17, 36.62], [-6.54, -5.03, 34.67], [-3.27, -5.03, 34.67], [-4.91, -2.16, 34.67], [-1.64, -2.16, 34.67], [-6.54, -3.12, 34.06], [-3.27, -3.12, 34.06], [-4.91, -0.25, 34.06], [-1.64, -0.25, 34.06], [-6.54, -3.12, 32.11], [-3.27, -3.12, 32.11], [-4.91, -0.24, 32.11], [-1.64, -0.24, 32.11], [-6.54, -1.21, 31.5], [-3.27, -1.21, 31.5], [-8.18, -4.08, 31.5], [-4.91, -4.08, 31.5], [-6.54, -1.2, 29.56], [-3.27, -1.24, 29.56], [-8.17, -4.1, 29.55], [-4.92, -4.1, 29.55], [-3.27, -5.03, 28.86], [-6.54, -5.11, 29.0], [-1.65, -2.18, 28.94], [-4.9, -2.18, 28.94], [-3.27, -5.04, 26.94], [-6.54, -5.13, 27.01], [-1.57, -2.19, 27.0], [-4.98, -2.19, 27.0], [-6.54, -3.23, 26.94], [-1.55, -0.3, 26.43], [-4.99, -0.3, 26.43]], "relaxed_positions_A": [[-6.54, -4.66, 6.64], [-1.63, -0.04, 7.25], [-6.54, -1.33, 7.62], [-6.54, -3.28, 8.82], [-4.9, -4.95, 9.08], [-4.9, -2.09, 10.09], [-6.54, -0.41, 10.27], [-6.54, -4.18, 11.52], [-4.9, -2.87, 11.96], [-6.54, -1.57, 12.44], [-6.54, -5.35, 13.72], [-4.9, -3.66, 13.83], [-4.9, -0.79, 14.93], [-6.54, -2.47, 15.04], [-6.54, -4.44, 16.33], [-1.63, 0.0, 16.8], [-6.54, -1.31, 17.28], [-6.54, -3.28, 18.56], [-4.9, -4.96, 18.67], [-4.91, -2.1, 19.76], [-6.54, -0.41, 19.86], [-6.54, -4.15, 21.19], [-4.89, -2.85, 21.64], [-6.54, -1.52, 22.09], [-6.54, -5.45, 23.41], [-4.9, -3.6, 23.55], [-4.95, -0.58, 24.6], [-6.54, -2.19, 24.33], [-3.27, -4.66, 6.64], [-4.9, -0.04, 7.25], [-3.27, -1.33, 7.62], [-3.27, -3.28, 8.82], [-8.17, -4.95, 9.08], [-1.64, -2.09, 10.09], [-3.27, -0.41, 10.27], [-3.27, -4.18, 11.52], [-8.17, -2.87, 11.96], [-3.27, -1.57, 12.44], [-3.27, -5.35, 13.72], [-8.17, -3.66, 13.83], [-1.63, -0.79, 14.93], [-3.27, -2.47, 15.04], [-3.27, -4.44, 16.33], [-4.9, 0.0, 16.8], [-3.27, -1.31, 17.28], [-3.27, -3.28, 18.56], [-8.17, -4.96, 18.67], [-1.62, -2.1, 19.76], [-3.27, -0.4, 19.87], [-3.27, -4.17, 21.15], [-1.65, -2.86, 21.64], [-3.27, -1.53, 21.99], [-3.27, -5.21, 23.29], [-8.17, -3.6, 23.55], [-1.59, -0.58, 24.6], [-3.27, -2.92, 25.52], [-6.54, -3.04, 49.36], [-6.54, -3.08, 47.43], [-3.27, -3.07, 47.29], [-4.9, -0.2, 47.29], [-1.64, -0.2, 47.29], [-6.54, -1.12, 46.88], [-3.27, -1.17, 46.93], [-8.22, -4.07, 46.88], [-4.87, -4.07, 46.89], [-6.54, -1.19, 44.88], [-3.27, -1.18, 44.87], [-8.17, -4.05, 44.88], [-4.91, -4.05, 44.88], [-3.27, -5.02, 44.32], [-6.54, -5.03, 44.32], [-1.64, -2.15, 44.32], [-4.9, -2.15, 44.32], [-3.27, -5.04, 42.35], [-6.54, -5.04, 42.35], [-1.64, -2.16, 42.35], [-4.91, -2.16, 42.35], [-3.27, -3.13, 41.74], [-6.54, -3.13, 41.74], [-1.64, -0.25, 41.74], [-4.91, -0.25, 41.74], [-3.27, -3.12, 39.79], [-6.54, -3.12, 39.79], [-1.64, -0.25, 39.79], [-4.91, -0.25, 39.79], [-3.27, -1.21, 39.18], [-6.54, -1.21, 39.18], [-4.91, -4.09, 39.18], [-8.17, -4.09, 39.18], [-3.27, -1.21, 37.23], [-6.54, -1.21, 37.23], [-4.91, -4.08, 37.23], [-8.17, -4.08, 37.23], [-6.54, -5.04, 36.62], [-3.27, -5.04, 36.62], [-4.91, -2.17, 36.62], [-1.64, -2.17, 36.62], [-6.54, -5.04, 34.67], [-3.27, -5.04, 34.67], [-4.91, -2.16, 34.67], [-1.64, -2.16, 34.67], [-6.54, -3.13, 34.06], [-3.27, -3.13, 34.06], [-4.91, -0.25, 34.06], [-1.64, -0.25, 34.06], [-6.54, -3.12, 32.11], [-3.27, -3.12, 32.11], [-4.91, -0.25, 32.11], [-1.64, -0.25, 32.11], [-6.54, -1.21, 31.5], [-3.27, -1.21, 31.5], [-8.17, -4.09, 31.5], [-4.91, -4.09, 31.5], [-6.54, -1.2, 29.56], [-3.27, -1.24, 29.55], [-8.17, -4.1, 29.54], [-4.91, -4.1, 29.54], [-3.27, -5.03, 28.86], [-6.54, -5.11, 29.0], [-1.65, -2.18, 28.94], [-4.9, -2.18, 28.94], [-3.27, -5.03, 26.93], [-6.54, -5.13, 27.0], [-1.56, -2.19, 27.0], [-4.98, -2.19, 27.0], [-6.54, -3.23, 26.95], [-1.55, -0.29, 26.43], [-4.99, -0.29, 26.43]], "largest_force_eV_per_A": 0.033}, "notes_on_the_results": {"warnings": ["The slab of GaN carries a field, by which its levels are put 0.17 eV lower at the interface than in its middle. The values are less sure for that.", "Alone, the slab of GaN has states deep in its gap, as a face that isn't fully reconstructed does. Its bare levels, the dipole and the work may therefore be far from a real surface's, and so may the line-up where the crystals hardly bond.", "The joined cell has next to no gap in r²SCAN, so the offsets depend on how the states there are filled."]}, "run_times": ["structure search with the learned potential PET-MAD and D3 (128 atoms): 480 s on 16 vCPUs (AMD EPYC).", "r²SCAN+rVV10 potentials and edges of a bulk crystal in our DFT code, 2 runs (2 to 14 atoms): 6 to 17 s each on 16 vCPUs (AMD EPYC, Intel Xeon).", "HSE06 band edges of a bulk crystal in our DFT code, 2 runs (2 to 14 atoms): 4 to 13 s each on 16 vCPUs (AMD EPYC).", "r²SCAN+rVV10 relaxation of a slab in our DFT code, 8 runs (56 to 128 atoms): 64 to 735 s each on 16 vCPUs (AMD EPYC).", "r²SCAN+rVV10 single point of a slab in our DFT code, 8 runs (56 to 128 atoms): 20 to 202 s each on 16 vCPUs (AMD EPYC, Intel Xeon)."]}